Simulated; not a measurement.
{"subject": "Diffusion of the Al interstitial along the (211) twin boundary of CuAl2 (θ phase)", "series": ["Interstitials diffusing along the (211) twin boundary of CuAl2 (θ phase), in which the moving element changes", "Diffusion of the Al interstitial along grain boundaries of CuAl2 (θ phase), in which the boundary changes"], "method": "Plane-wave PAW r²SCAN, at a cutoff of 450 eV, with no spin–orbit coupling, zero-point energy, tunnelling or entropy. The periodic cell has 144 sites and one defect, 8.4 Å from its images. Its size is fixed, as are the atoms at its second boundary, 14.1 Å away. The perfect crystal's cell has 96 sites, and meshes that are about as dense. A learned potential proposed the defect's forms and the hops between them, some of several atoms at once, within about 4.5 Å of the boundary. An optimiser of ours then relaxed on r²SCAN's forces the forms that might be lowest, and the forms and saddles of the lowest routes, aiming at 0.03 eV/Å, on 5 k-points and with a Gaussian smearing of 0.25 eV. Those runs had no spin. Each relaxed hop was traced from end to end, in steps that move no atom by more than about 1 Å, so a short one may have no points but its ends and its top. No frequencies were calculated. Each energy is a single point on 27 k-points, with a search for lower electronic states, extrapolated from a smearing of 0.15 eV. There the program solves a few k-points and interpolates to the rest, and the search's trials take a coarser mesh. The other methods are such single points on r²SCAN's deciding structures, on 27 k-points, scaled to their own volume of CuAl2: PBEsol (360 eV, lengths × 1.0011) and RPBE (360 eV, lengths × 1.0199). Lengths, charges and moments are r²SCAN's. A route is a chain of hops that carries the defect on without end, at least partly along the named direction, and its migration barrier is its highest point over that defect's lowest form. Forms with Al on the other element's site, beside an extra atom of that, were sought too, and a barrier counts from one if it's lowest. Hops to them weren't sought systematically, though any that turned up count, and that atom wasn't followed away. The clean boundary has the crystal's composition, and a strongly bound defect may mean that a real one doesn't. Each migration barrier counts from the lowest state in its own cell, so where the boundary binds the mover it can have a higher one than the crystal and still carry more.", "known_errors": "In random cases without a gap, a second search, twice as hard and on another potential, changed the easiest direction's value by 0.03 eV on average (2% of the mean value), and by over 0.1 eV in 4 of 32, and the other direction's by 0.02 eV on average (1% of the mean value), and by over 0.1 eV in 3 of 32. In tests, mostly of metals' grain boundaries, a new search in a cell of about twice the area changed the easiest direction's value by 0.15 eV on average (8% of the mean value), and by over 0.1 eV in 7 of 12, and the other direction's by 0.13 eV on average (6% of the mean value), and by over 0.1 eV in 3 of 11. One ordered boundary or interface at 0 K isn't a real one, which is more disordered and has many routes.", "lab_check": "Too few measurements could be compared to pass or fail our migration barriers in conducting compounds. The mean error of r²SCAN was 1.56 eV for 3 loosely measured activation energies of guests in films of TiN (205% of their size, with all of ours too high). Such measurements disagree widely, and a film may have open gaps between its grains.", "clean_boundary": {"method": "r²SCAN", "crystal": "θ phase", "disorientation_deg": 68.16, "energy_J_m2": 0.283, "excess_volume_A": -0.0, "work_of_separation_J_m2": 2.2, "roomiest_hole_radius_A": 2.11, "roomiest_hole_radius_in_the_bulk_A": 1.85, "repeat_in_coincidence_cells": 1, "found_by": "A search of 873 trials on interatomic potentials, ranked by the learned PET-MAD, varied the grains' slide, the boundary's number of atoms and its repeat, at the crystal's composition. r²SCAN relaxed the lowest candidates, and this is the lowest of those that ended soundly, or the simplest that ties with it."}, "doubts": ["Some of these results are doubtful; see the notes after them."], "in_the_perfect_crystal": [{"defect": "the Al interstitial", "searched": {"PET-MAD": {"starts": 116, "forms": 3, "paths": 292}, "r²SCAN": {"forms": 4, "paths": 1, "further_tops_looked_at": 4}}, "forms": [{"form": "A", "antisites": ["Al on Cu"], "atoms_between_sites": ["Cu"], "Al_atom_farthest_off_a_site": {"neighbours_A": {"Cu": [2.37, 2.39, 2.44], "Al": [2.65, 2.68, 2.69, 2.7, 2.71, 2.71, 2.74, 2.85]}, "next_atom_beyond_those_A": 4.1, "Voronoi_volume_A3": 13.2, "from_the_nearest_Al_site_A": 2.45}, "host_atoms_well_off_their_sites": 2, "over_the_lowest_form_eV": {"r²SCAN": 0.0}}, {"form": "B", "antisites": ["Al on Cu"], "atoms_between_sites": ["Cu"], "Al_atom_farthest_off_a_site": {"neighbours_A": {"Cu": [2.37, 2.4], "Al": [2.59, 2.64, 2.66, 2.66, 2.66, 2.68, 2.69, 2.69]}, "next_atom_beyond_those_A": 3.66, "Voronoi_volume_A3": 13.4, "from_the_nearest_Al_site_A": 2.54}, "host_atoms_well_off_their_sites": 2, "over_the_lowest_form_eV": {"r²SCAN": 0.32}}, {"form": "C", "antisites": ["Al on Cu"], "atoms_between_sites": ["Cu"], "Al_atom_farthest_off_a_site": {"neighbours_A": {"Cu": [2.37, 2.38], "Al": [2.65, 2.65, 2.66, 2.66, 2.67, 2.67, 2.68, 2.68]}, "next_atom_beyond_those_A": 4.15, "Voronoi_volume_A3": 13.3, "from_the_nearest_Al_site_A": 2.53}, "host_atoms_well_off_their_sites": 2, "over_the_lowest_form_eV": {"r²SCAN": 0.34}}, {"form": "D", "atoms_between_sites": ["Al", "Al", "Al"], "Al_atom_farthest_off_a_site": {"neighbours_A": {"Al": [2.42, 2.42, 2.47, 2.65, 2.65], "Cu": [2.63, 2.63, 2.63, 2.63]}, "next_atom_beyond_those_A": 3.32, "Voronoi_volume_A3": 14.3, "from_the_nearest_Al_site_A": 1.67}, "host_atoms_well_off_their_sites": 1, "over_the_lowest_form_eV": {"r²SCAN": 0.69}}], "main_hops": [{"hop": 1, "between_forms": ["D", "D"], "atoms_that_move_A": [["Al", 1.26], ["Al", 1.12]], "Al_at_the_top": {"neighbours_A": {"Al": [2.44, 2.46, 2.66, 2.71, 2.71], "Cu": [2.66, 2.66]}, "next_atom_beyond_those_A": 3.01, "Voronoi_volume_A3": 15.6}, "top_over_its_two_ends_eV": {"r²SCAN": [0.2, 0.2]}, "top_over_the_lowest_form_eV": {"r²SCAN": 0.89}}], "lowest_route_in_any_direction": {"hops_in_a_repeat": 2, "repeat_A": 6.0, "highest_hop": 1, "migration_barrier_eV": {"r²SCAN": 0.89, "PBEsol": 0.87, "RPBE": 0.72}}}], "at_the_boundary": [{"defect": "the Al interstitial", "searched": {"PET-MAD": {"starts": 384, "forms": 17, "paths": 161}, "r²SCAN": {"forms": 7, "paths": 4, "further_tops_looked_at": 3}}, "forms": [{"form": "A", "antisites": ["Al on Cu"], "atoms_between_sites": ["Cu"], "Al_atom_farthest_off_a_site": {"height_A": 0.59, "neighbours_A": {"Cu": [2.4, 2.41, 2.45, 2.74], "Al": [2.67, 2.68, 2.71, 2.78, 2.81, 2.9, 2.98]}, "next_atom_beyond_those_A": 3.05, "Voronoi_volume_A3": 13.7, "from_the_nearest_Al_site_A": 2.49}, "host_atoms_well_off_their_sites": 2, "over_the_lowest_form_eV": {"r²SCAN": 0.0}}, {"form": "B", "antisites": ["Al on Cu"], "atoms_between_sites": ["Cu"], "Al_atom_farthest_off_a_site": {"height_A": 0.48, "neighbours_A": {"Cu": [2.41, 2.43, 2.43], "Al": [2.63, 2.65, 2.67, 2.72, 2.72, 2.73, 2.75, 2.86]}, "next_atom_beyond_those_A": 4.13, "Voronoi_volume_A3": 13.4, "from_the_nearest_Al_site_A": 2.5}, "host_atoms_well_off_their_sites": 2, "over_the_lowest_form_eV": {"r²SCAN": 0.07}}, {"form": "C", "antisites": ["Al on Cu"], "atoms_between_sites": ["Cu"], "Al_atom_farthest_off_a_site": {"height_A": 1.74, "neighbours_A": {"Cu": [2.32, 2.46], "Al": [2.56, 2.63, 2.66, 2.69, 2.7, 2.73, 2.79, 2.86]}, "next_atom_beyond_those_A": 3.46, "Voronoi_volume_A3": 14.2, "from_the_nearest_Al_site_A": 2.4}, "host_atoms_well_off_their_sites": 2, "over_the_lowest_form_eV": {"r²SCAN": 0.15}}, {"form": "D", "antisites": ["Al on Cu"], "atoms_between_sites": ["Cu"], "Al_atom_farthest_off_a_site": {"height_A": 1.99, "neighbours_A": {"Cu": [2.36, 2.4, 2.43], "Al": [2.6, 2.61, 2.65, 2.65, 2.66, 2.66, 2.77]}, "next_atom_beyond_those_A": 3.23, "Voronoi_volume_A3": 12.9, "from_the_nearest_Al_site_A": 2.44}, "host_atoms_well_off_their_sites": 2, "over_the_lowest_form_eV": {"r²SCAN": 0.46}}, {"form": "E", "atoms_between_sites": ["Al", "Al", "Al"], "Al_atom_farthest_off_a_site": {"height_A": 0.14, "neighbours_A": {"Cu": [2.34, 2.53, 2.65, 2.66], "Al": [2.48, 2.53, 2.62, 2.71, 2.75, 2.83]}, "next_atom_beyond_those_A": 3.16, "Voronoi_volume_A3": 13.6, "from_the_nearest_Al_site_A": 1.52}, "host_atoms_well_off_their_sites": 2, "over_the_lowest_form_eV": {"r²SCAN": 0.69}}, {"form": "F", "atoms_between_sites": ["Al", "Al", "Al"], "Al_atom_farthest_off_a_site": {"height_A": 0.46, "neighbours_A": {"Al": [2.48, 2.52, 2.54, 2.64, 2.71, 2.72, 2.98, 3.13, 3.18], "Cu": [2.53]}, "next_atom_beyond_those_A": 3.72, "Voronoi_volume_A3": 15.5, "from_the_nearest_Al_site_A": 1.58}, "host_atoms_well_off_their_sites": 2, "over_the_lowest_form_eV": {"r²SCAN": 0.81}}, {"form": "G", "atoms_between_sites": ["Al", "Al", "Al"], "Al_atom_farthest_off_a_site": {"height_A": 1.75, "neighbours_A": {"Cu": [2.42, 2.59, 2.77], "Al": [2.46, 2.48, 2.52, 2.56, 2.74, 2.84, 3.02]}, "next_atom_beyond_those_A": 3.6, "Voronoi_volume_A3": 14.2, "from_the_nearest_Al_site_A": 1.79}, "host_atoms_well_off_their_sites": 1, "over_the_lowest_form_eV": {"r²SCAN": 0.84}}], "main_hops": [{"hop": 1, "between_forms": ["F", "E"], "atoms_that_move_A": [["Al", 1.3]], "Al_at_the_top": {"height_A": 0.82, "neighbours_A": {"Al": [2.51, 2.52, 2.56, 2.72, 2.72, 2.73, 3.06, 3.09], "Cu": [2.86]}, "next_atom_beyond_those_A": 3.18, "Voronoi_volume_A3": 16.1}, "top_over_its_two_ends_eV": {"r²SCAN": [0.04, 0.16]}, "top_over_the_lowest_form_eV": {"r²SCAN": 0.85}}, {"hop": 2, "between_forms": ["E", "G"], "atoms_that_move_A": [["Al", 1.16], ["Al", 1.13], ["Al", 1.03]], "Al_at_the_top": {"height_A": 1.46, "neighbours_A": {"Al": [2.56, 2.6, 2.65, 2.72, 2.79, 2.86, 2.89], "Cu": [2.72, 2.85, 3.12, 3.17]}, "next_atom_beyond_those_A": 3.3, "Voronoi_volume_A3": 16.5}, "top_over_its_two_ends_eV": {"r²SCAN": [0.19, 0.05]}, "top_over_the_lowest_form_eV": {"r²SCAN": 0.89}}, {"hop": 3, "between_forms": ["E", "F"], "atoms_that_move_A": [["Al", 2.01], ["Al", 1.85], ["Al", 1.66], ["Al", 1.04], ["Al", 1.0]], "Al_at_the_top": {"height_A": 1.44, "neighbours_A": {"Cu": [2.33, 2.35, 2.87, 2.97, 2.98], "Al": [2.61, 2.61, 2.62, 2.63, 2.96]}, "next_atom_beyond_those_A": 3.34, "Voronoi_volume_A3": 14.6}, "top_over_its_two_ends_eV": {"r²SCAN": [0.5, 0.39]}, "top_over_the_lowest_form_eV": {"r²SCAN": 1.19}}, {"hop": 4, "between_forms": ["E", "G"], "atoms_that_move_A": [["Al", 2.04], ["Al", 1.24], ["Al", 1.0], ["Al", 0.89]], "Al_at_the_top": {"height_A": 1.38, "neighbours_A": {"Al": [2.47, 2.47, 2.5, 2.68, 2.69, 2.73], "Cu": [2.59, 2.97]}, "next_atom_beyond_those_A": 3.32, "Voronoi_volume_A3": 16.0}, "top_over_its_two_ends_eV": {"r²SCAN": [0.54, 0.4]}, "top_over_the_lowest_form_eV": {"r²SCAN": 1.23}}], "lowest_route_along_[01-1]": {"highest_hop": 3, "migration_barrier_eV": {"r²SCAN": 1.19, "PBEsol": 1.14, "RPBE": 0.97}}, "lowest_route_along_the_normal_to_[01-1]": {"hops_in_a_repeat": 2, "repeat_A": {"[01-1]": 0.84, "normal to [01-1]": 4.8}, "highest_hop": 4, "migration_barrier_eV": {"r²SCAN": 1.23, "PBEsol": 1.14, "RPBE": 0.97}}}], "result": {"in the perfect crystal": {"migration_barrier_eV": {"r²SCAN": 0.89, "PBEsol": 0.87, "RPBE": 0.72}}, "along [01-1]": {"migration_barrier_eV": {"r²SCAN": 1.19, "PBEsol": 1.14, "RPBE": 0.97}}, "along the normal to [01-1]": {"migration_barrier_eV": {"r²SCAN": 1.23, "PBEsol": 1.14, "RPBE": 0.97}}, "segregation_energy_eV_negative_if_bound": {"r²SCAN": -0.74, "PBEsol": -0.7, "RPBE": -0.59}, "easiest_top_over_the_lowest_state_in_the_perfect_crystal_eV": {"r²SCAN": 0.45, "PBEsol": 0.44, "RPBE": 0.38}, "easiest_direction_less_the_perfect_crystal_eV": {"r²SCAN": 0.3, "PBEsol": 0.26, "RPBE": 0.25}, "agreement": "The methods agree on the sign. In r²SCAN, PBEsol and RPBE the migration barrier is higher along the boundary. They span 0.05 eV, or 17% of the largest.", "with_the_segregation_energy_counted": {"about": "That difference plus the segregation energy is the change in the activation energy of the flux that this defect carries, while it's dilute and in equilibrium with the perfect crystal. A strongly bound one soon fills its sites, and then gains less. Another defect may carry more.", "easiest_direction_less_the_perfect_crystal_eV": {"r²SCAN": -0.44, "PBEsol": -0.44, "RPBE": -0.34}, "agreement": "The methods agree on the sign. In r²SCAN, PBEsol and RPBE that flux has a lower activation energy along the boundary. They span 0.10 eV, or 23% of the largest."}, "log10_rates": {"about": "The common logarithm of (kT/h) exp(−E/kT), per second, with that migration barrier as E. The prefactor is assumed, and entropies and correlation are left out, so it may be off by a few powers of ten. It's for a defect that is already there.", "at_100_C": {"easiest direction": {"r²SCAN": -3.2, "PBEsol": -2.5, "RPBE": -0.2, "spread": 3.0}, "perfect crystal": {"r²SCAN": 0.9, "PBEsol": 1.1, "RPBE": 3.2, "spread": 2.3}}, "at_400_C": {"easiest direction": {"r²SCAN": 4.2, "PBEsol": 4.6, "RPBE": 5.9, "spread": 1.7}, "perfect crystal": {"r²SCAN": 6.5, "PBEsol": 6.6, "RPBE": 7.8, "spread": 1.3}}}}, "structures": {"of": "the Al interstitial, at the boundary, relaxed in r²SCAN", "cell_A": [[6.8402, -4.8015, 0.0], [1.689, 9.603, 0.0], [0.0, 0.0, 28.1067]], "boundary_at_z_A": 14.05, "symbols": "Cu Cu Cu Cu Cu Cu Cu Cu Al Al Al Al Al Al Al Al Al Al Al Al Al Al Al Al Cu Cu Cu Cu Cu Cu Cu Cu Cu Cu Cu Cu Cu Cu Cu Cu Cu Cu Cu Cu Cu Cu Cu Cu Cu Cu Cu Cu Cu Cu Cu Cu Cu Cu Cu Cu Cu Cu Cu Cu Al Al Al Al Al Al Al Al Al Al Al Al Al Al Al Al Al Al Al Al Al Al Al Al Al Al Al Al Al Al Al Al Al Al Al Al Al Al Al Al Al Al Al Al Al Al Al Al Al Al Al Al Al Al Al Al Al Al Al Al Al Al Al Al Al Al Al Al Al Al Al Al Al Al Al Al Al Al Al Al Al", "lowest_form_A": [[1.46, 2.08, 0.71], [7.63, 3.55, 1.82], [1.59, 2.34, 26.37], [3.09, 0.71, 27.65], [2.31, 6.88, 0.71], [8.48, 8.35, 1.82], [2.43, 7.14, 26.37], [3.93, 5.51, 27.65], [5.3, 4.05, 1.02], [6.82, 1.18, 1.32], [2.38, 4.43, 1.5], [3.8, 1.88, 1.7], [5.43, 0.67, 26.75], [0.71, 0.08, 27.03], [3.82, 3.08, 27.09], [7.02, 2.82, 27.39], [6.14, 8.85, 1.02], [7.67, 5.98, 1.32], [3.22, 9.23, 1.5], [4.64, 6.68, 1.7], [6.27, 5.47, 26.75], [1.55, 4.88, 27.03], [4.67, 7.88, 27.09], [7.87, 7.62, 27.39], [5.33, 0.3, 3.04], [3.81, 1.76, 4.22], [2.3, 3.23, 5.37], [8.49, 4.72, 6.53], [6.16, 1.39, 7.69], [4.64, 2.87, 8.85], [3.15, 4.34, 10.02], [0.8, 1.06, 11.23], [6.99, 2.58, 12.25], [5.55, 4.09, 13.64], [1.66, 6.0, 16.12], [0.82, 1.13, 15.91], [3.22, 4.46, 17.2], [4.72, 2.99, 18.35], [6.22, 1.53, 19.53], [0.04, 0.09, 20.67], [2.39, 3.41, 21.83], [3.9, 1.95, 23.0], [5.39, 0.51, 24.19], [7.75, 3.88, 25.32], [6.17, 5.1, 3.05], [4.65, 6.57, 4.23], [3.14, 8.04, 5.38], [9.34, 9.52, 6.52], [6.99, 6.2, 7.69], [5.47, 7.69, 8.86], [3.98, 9.16, 10.07], [1.64, 5.77, 11.23], [7.73, 7.32, 12.27], [6.22, 8.9, 13.63], [7.8, 7.36, 14.74], [1.64, 5.04, 13.9], [4.05, 9.28, 17.16], [5.56, 7.81, 18.32], [7.08, 6.35, 19.5], [0.89, 4.88, 20.68], [3.24, 8.22, 21.82], [4.75, 6.75, 22.99], [6.24, 5.32, 24.18], [8.59, 8.69, 25.32], [1.46, 2.06, 3.25], [3.86, 4.24, 3.66], [6.15, 2.62, 3.69], [8.48, 4.72, 3.99], [5.3, 0.24, 5.59], [7.65, 2.39, 5.9], [2.31, 0.77, 6.03], [4.66, 2.92, 6.31], [2.31, 3.19, 7.91], [3.8, 0.55, 8.25], [6.98, 3.72, 8.3], [0.81, 1.07, 8.65], [6.12, 1.36, 10.2], [0.8, 3.46, 10.45], [3.17, 1.89, 10.7], [5.56, 4.07, 10.91], [3.37, 4.28, 12.48], [7.92, 4.87, 13.05], [4.58, 1.83, 13.06], [1.51, 2.3, 13.32], [3.16, 0.79, 15.11], [1.55, 3.46, 15.74], [6.07, 0.17, 15.5], [4.7, 2.9, 15.82], [7.05, 2.71, 17.44], [4.7, 0.53, 17.74], [2.38, 2.1, 17.89], [0.04, 0.03, 18.12], [3.24, 4.54, 19.74], [0.88, 2.41, 20.05], [6.23, 4.02, 20.15], [3.88, 1.85, 20.47], [6.24, 1.64, 22.06], [4.74, 4.28, 22.38], [1.57, 1.09, 22.44], [7.73, 3.77, 22.78], [2.41, 3.49, 24.34], [7.73, 1.4, 24.62], [5.37, 2.99, 24.83], [3.06, 0.79, 25.11], [2.3, 6.86, 3.26], [4.7, 9.04, 3.66], [7.0, 7.42, 3.7], [9.33, 9.52, 3.98], [6.14, 5.04, 5.59], [8.49, 7.19, 5.9], [3.15, 5.57, 6.03], [5.49, 7.73, 6.32], [3.13, 8.0, 7.94], [4.66, 5.34, 8.23], [7.81, 8.52, 8.29], [1.66, 5.85, 8.65], [6.99, 6.18, 10.21], [1.66, 8.31, 10.51], [4.04, 6.65, 10.65], [6.27, 8.85, 10.95], [4.04, 9.32, 12.64], [8.24, 9.69, 12.56], [5.52, 6.53, 13.03], [7.1, 2.49, 14.64], [3.96, 5.51, 15.06], [2.6, 8.31, 15.44], [6.95, 5.08, 15.61], [5.5, 7.67, 15.76], [7.86, 7.46, 17.33], [5.51, 5.33, 17.79], [3.21, 6.95, 17.86], [0.84, 4.79, 18.17], [4.08, 9.35, 19.71], [1.72, 7.21, 20.05], [7.06, 8.81, 20.15], [4.73, 6.67, 20.45], [7.09, 6.44, 22.05], [5.58, 9.08, 22.39], [2.41, 5.89, 22.44], [8.57, 8.57, 22.79], [3.26, 8.29, 24.34], [8.57, 6.2, 24.62], [6.21, 7.79, 24.83], [3.91, 5.59, 25.1], [9.52, 2.3, 13.04]], "top_of_the_easiest_route_A": [[1.46, 2.08, 0.71], [7.63, 3.55, 1.82], [1.59, 2.34, 26.37], [3.09, 0.71, 27.65], [2.31, 6.88, 0.71], [8.48, 8.35, 1.82], [2.43, 7.14, 26.37], [3.93, 5.51, 27.65], [5.3, 4.05, 1.02], [6.82, 1.18, 1.32], [2.38, 4.43, 1.5], [3.8, 1.88, 1.7], [5.43, 0.67, 26.75], [0.71, 0.08, 27.03], [3.82, 3.08, 27.09], [7.02, 2.82, 27.39], [6.14, 8.85, 1.02], [7.67, 5.98, 1.32], [3.22, 9.23, 1.5], [4.64, 6.68, 1.7], [6.27, 5.47, 26.75], [1.55, 4.88, 27.03], [4.67, 7.88, 27.09], [7.87, 7.62, 27.39], [5.33, 0.31, 3.04], [3.81, 1.79, 4.22], [2.31, 3.26, 5.38], [8.52, 4.77, 6.52], [6.17, 1.45, 7.66], [4.65, 2.93, 8.85], [3.17, 4.42, 10.04], [0.84, 1.14, 11.25], [7.0, 2.77, 12.19], [5.51, 4.16, 13.64], [7.0, 2.54, 14.7], [0.76, 1.05, 16.02], [3.16, 4.4, 17.18], [4.7, 2.95, 18.35], [6.22, 1.5, 19.5], [0.01, 0.03, 20.68], [2.37, 3.38, 21.83], [3.89, 1.93, 23.0], [5.38, 0.5, 24.19], [7.75, 3.88, 25.32], [6.18, 5.11, 3.05], [4.66, 6.59, 4.22], [3.16, 8.07, 5.38], [9.35, 9.56, 6.52], [7.02, 6.25, 7.69], [5.5, 7.74, 8.82], [4.0, 9.22, 10.08], [1.57, 5.84, 11.26], [7.86, 7.61, 12.36], [6.15, 8.84, 13.73], [7.75, 7.33, 14.84], [1.65, 5.82, 15.82], [3.98, 9.19, 17.22], [5.53, 7.76, 18.38], [7.04, 6.29, 19.53], [0.86, 4.84, 20.68], [3.21, 8.17, 21.84], [4.74, 6.73, 23.0], [6.23, 5.3, 24.19], [8.59, 8.68, 25.32], [1.46, 2.08, 3.26], [3.86, 4.26, 3.66], [6.16, 2.63, 3.69], [8.49, 4.74, 3.98], [5.32, 0.28, 5.58], [7.67, 2.44, 5.89], [2.33, 0.8, 6.03], [4.67, 2.97, 6.3], [2.32, 3.25, 7.92], [3.82, 0.61, 8.25], [7.0, 3.78, 8.28], [0.83, 1.12, 8.67], [6.18, 1.45, 10.11], [0.84, 3.55, 10.48], [3.23, 1.93, 10.72], [5.61, 4.19, 10.83], [3.53, 4.86, 12.43], [7.74, 4.97, 12.87], [3.79, 2.41, 13.35], [1.26, 1.8, 13.6], [3.16, 0.7, 15.23], [1.47, 3.36, 15.8], [6.04, 0.25, 15.5], [4.74, 2.89, 15.85], [7.03, 2.57, 17.32], [4.67, 0.47, 17.76], [2.36, 2.03, 17.94], [-0.04, -0.08, 18.16], [3.21, 4.5, 19.72], [0.84, 2.36, 20.08], [6.19, 3.96, 20.16], [3.87, 1.82, 20.47], [6.23, 1.6, 22.05], [4.72, 4.25, 22.39], [1.55, 1.05, 22.45], [7.71, 3.74, 22.8], [2.41, 3.48, 24.34], [7.72, 1.39, 24.63], [5.36, 2.98, 24.83], [3.06, 0.78, 25.11], [2.31, 6.88, 3.26], [4.71, 9.06, 3.66], [7.0, 7.43, 3.69], [9.33, 9.54, 3.98], [6.16, 5.08, 5.59], [8.51, 7.24, 5.9], [3.16, 5.6, 6.02], [5.52, 7.77, 6.3], [3.16, 8.06, 7.93], [4.68, 5.41, 8.22], [7.84, 8.58, 8.3], [1.68, 5.91, 8.64], [7.06, 6.31, 10.25], [1.69, 8.39, 10.48], [4.03, 6.77, 10.61], [6.29, 8.86, 10.89], [3.97, 9.08, 12.63], [7.45, 10.44, 12.61], [5.54, 6.62, 13.02], [1.12, 4.49, 13.47], [4.03, 5.54, 15.14], [2.4, 8.24, 15.6], [6.91, 5.01, 15.59], [5.49, 7.65, 15.86], [7.82, 7.41, 17.41], [5.48, 5.28, 17.79], [3.16, 6.84, 17.84], [0.84, 4.77, 18.14], [4.05, 9.3, 19.75], [1.71, 7.16, 20.05], [7.04, 8.77, 20.16], [4.69, 6.61, 20.47], [7.07, 6.4, 22.06], [5.56, 9.06, 22.39], [2.4, 5.85, 22.45], [8.56, 8.54, 22.79], [3.25, 8.28, 24.34], [8.57, 6.19, 24.63], [6.21, 7.78, 24.83], [3.9, 5.57, 25.11], [9.19, 2.27, 13.29]]}, "notes_on_the_results": {"doubts": ["For the Al interstitial, at the boundary: its lowest form has an atom on another element's site, and might come apart.", "For the Al interstitial, at the boundary: its highest hop along [01-1] moves 5 atoms at once, by 7.6 Å in all, in a cell only 8.4 Å wide, so its barrier may depend on that width.", "For the Al interstitial, in the perfect crystal: its lowest form has an atom on another element's site, and might come apart."]}, "run_times": ["search for forms and paths on the learned potential PET-MAD (145 atoms): 4,397 s on 16 vCPUs (AMD EPYC).", "r²SCAN relaxations of forms, paths and saddles in the DFT code, 14 runs (97 to 145 atoms): 126 to 1,326 s each on 8 vCPUs (AMD EPYC, Intel Xeon).", "search for forms and paths on the learned potential PET-MAD, 5 runs (97 to 145 atoms): 2 to 1,956 s each on 8 vCPUs (AMD EPYC, Intel Xeon).", "r²SCAN single point, with a search for lower electronic states, in the DFT code, 12 runs (144 to 145 atoms): 28 to 41 s each on one H200.", "PBEsol stresses of the perfect crystal, for its lattice, in the DFT code (6 atoms): 51 s on 16 vCPUs (AMD EPYC).", "PBEsol single point, with a search for lower electronic states, in the DFT code, 4 runs (144 to 145 atoms): 15 to 22 s each on one H200.", "RPBE stresses of the perfect crystal, for its lattice, in the DFT code (6 atoms): 49 s on 16 vCPUs (AMD EPYC).", "RPBE single point, with a search for lower electronic states, in the DFT code, 4 runs (144 to 145 atoms): 19 to 22 s each on one H200.", "r²SCAN single point, with a search for lower electronic states, in the DFT code, 6 runs (96 to 97 atoms): 247 to 545 s each on 8 vCPUs (AMD EPYC, Intel Xeon).", "PBEsol single point, with a search for lower electronic states, in the DFT code, 3 runs (96 to 97 atoms): 120 to 223 s each on 8 vCPUs (AMD EPYC, Intel Xeon).", "RPBE single point, with a search for lower electronic states, in the DFT code, 3 runs (96 to 97 atoms): 129 to 224 s each on 8 vCPUs (AMD EPYC)."]}